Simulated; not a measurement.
{"formula": "Ba5Cu2", "space_group": "C2/c", "property": "orbital make-up of the electronic states", "method": {"name": "r²SCAN, with Löwdin's projections of the states", "program": "our DFT code", "known_error": "In our tests on 61 crystals, our DFT code and VASP agreed within 0.05 eV on a centre and 1 point on a share nine times in ten, but another choice of orbitals often changes a share by 10 to 60% of itself, and typically moves a centre by 0.1 eV, or by 0.3 for an early metal's d and 0.7 for a metal's p."}, "notes": ["Our DFT code projects the states on free atoms' orbitals, made orthogonal by Löwdin's method, and our own script averages over energy, so counts and shares are approximate.", "A shell's centre is the mean energy of the middle 80% of its filled states, over all its element's atoms, and its marks are the means around their 10% and 90% points. Its count includes its share of the bonds, so a formally empty shell has one too.", "Energies are from the Fermi level, and states are counted down to −12 eV, or −17 for Ba 5p. A shell may have gaps between its marks, so its centre is a mean and needn't be a level. Weight in a distant band can pull a mark far out, and the centre too.", "Densities of states are of both spins, and are converged to about 5%, except beside narrow peaks and in dips. Those at the Fermi level are averaged over about 0.1 eV, so beside a steep edge they take in its tail.", "The rest of the states lies in shells that aren't named, such as most elements' outer s, or in no orbital, as between the atoms. Most metals' empty p shells aren't projected on, so their neighbours' counts and shares take in part of that weight.", "The empty d shell of Ba is projected on for the shares, and not for the counts.", "The d shell of Ba is wide enough to take in part of the neighbours' states, so its weight at the Fermi level can be too high.", "These states are calculated without spin–orbit coupling, which would split Ba 5p.", "The remaining notes are on the crystal's structure and ground state.", "r²SCAN can give a metal moments that are too large, or that the real one lacks, and can choose the wrong order."], "structure": {"cell": {"a": 19.85, "b": 7.685, "c": 8.34, "beta": 98.05}, "sites": [["Ba", "4e", 0, 0.0661, 0.25], ["Ba", "8f", 0.0959, 0.4062, 0.9205], ["Ba", "8f", 0.2105, 0.0594, 0.3308], ["Cu", "8f", 0.1073, 0.1969, 0.5817]], "relaxed_in": "r²SCAN", "starting_structure": "a guess, made by putting other elements into a known structure and scaling its cell"}, "values": {"filled_shells": {"Ba 5p": {"electrons_per_atom": 6.0, "centre_eV": -14.49, "lower_mark_eV": -14.7, "upper_mark_eV": -14.3}, "Cu 3d": {"electrons_per_atom": 9.9, "centre_eV": -2.73, "lower_mark_eV": -2.8, "upper_mark_eV": -2.6}}, "states_at_the_fermi_level_per_eV_per_atom": 0.97, "mean_states_per_eV_per_atom_in_ranges_from_the_fermi_level": {"−1.5 to 0 eV": 0.75, "−0.3 to 0 eV": 0.93, "0 to 0.3 eV": 1.0, "0 to 1.5 eV": 1.45}, "shares_at_the_fermi_level_percent": {"Ba 5d": 79, "Cu 3d": 1, "the rest": 20}, "states_at_the_fermi_level_per_eV_per_atom_of_its_element": {"Ba 5d": 1.07, "Cu 3d": 0.04}}, "ground_state": {"method": "r²SCAN", "program": "our DFT code", "energy_above_hull_meV_per_atom": 63, "magnetic_order": "ferromagnetic"}, "notes_on_the_results": {"notes": ["Within 1.5 eV of the Fermi level the density of states, per eV and atom and averaged over about 0.1 eV, is highest (1.94) at +1.15 eV. Within 1.5 eV of the Fermi level it is lowest (0.33) at the lower end of that range."]}, "run_times": {"this_property": ["Our DFT code, r²SCAN single point with density of states, 2 runs (14 atoms, 5×5×5 k-mesh, 648-point k-mesh for the density of states, spin-polarised): 18 to 22 min each on 16 vCPUs (Intel Xeon).", "Of these, the runs added for the analysis of the shells (methods run: r²SCAN) used 5.8 vCPU-hours.", "Of these, the runs added for the analysis of the Fermi level (methods run: r²SCAN) used 4.8 vCPU-hours.", "A calculation may also rest on runs that weren't added for it."]}}